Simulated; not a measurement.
{"property": "nucleation of a metal on a surface: a small cluster, flat against heaped", "metal": "Sb", "atoms": 2, "substrate": "β-Si₃N₄(10-10) with 4.5 NH₂ and 4.5 NH per nm²", "series": ["Sb clusters on β-Si₃N₄(10-10) with 4.5 NH₂ and 4.5 NH per nm², by the number of atoms", "Clusters of 2 atoms on β-Si₃N₄(10-10) with 4.5 NH₂ and 4.5 NH per nm², by the metal", "Clusters of 2 Sb atoms, by the substrate"], "slab": "The slab was cut from the bulk crystal, with six planes of Si. Its lowest layers are held at the bulk's places, and their cut bonds are capped with H. Its top was annealed with the learned potential PET-MAD-S 1.6, and r²SCAN+rVV10 then chose among several forms. Its cell has 120 atoms.", "method": "Plane-wave PAW DFT, with a dipole correction, a 2×2 k-mesh and 0.03 eV of Gaussian smearing, from which the energies are extrapolated to none. r²SCAN+rVV10 (cutoff 510 eV) chose the structures. PBEsol (510 eV) and rev-vdW-DF2 (510 eV) relaxed those again wherever they give a value, with no wider search. All are on r²SCAN+rVV10's lattice. HSE06+D3(BJ) (510 eV) gives single points on r²SCAN+rVV10's structures. In the DFT code each final energy had a search for lower electronic states with collinear spins, which doesn't try every magnetic order. There is no spin–orbit, zero-point or thermal term, and no vibrations were calculated. The free atom is in each method's lowest state, which needn't be the real atom's.", "search": "The learned potentials PET-MAD-S v1.6.0 and PET-OMat-S v1.0.0 (with D3) and a third one relaxed 350 random, grown and altered starts, and any that split or came within 4.3 Å of its periodic image was dropped. r²SCAN+rVV10 at 450 eV on a 1×1 k-mesh shifted off Γ began to relax 15 of their low structures, and went on with 6, of which 3 had the full settings. A potential also chose some of the relaxations' steps, but every structure here ends on DFT's own forces (at most 0.06 eV/Å, or 0.08 in the other relaxed methods).", "definitions": "A cluster is heaped if an atom sits on top of others, or stands over 1.2 Å above one and clearly further from the slab, so an upright one counts. Any other is called flat, and can be tilted, puckered or even three-dimensional. Either may be a saddle. One under which a bond of the slab has parted counts apart, as reacted. Reactions, alloying and defects weren't searched for. But for their difference, the energies are of the lower of flat and heaped, and a positive binding is a gain.", "known_errors": "This method missed our own marks against measurements. In r²SCAN+rVV10, dimers' binding on metals had a median error of 47% (0.09 eV; always guessing the measured median gives 34%), too strong in 6 of 14, with the right sign in 10 of 11 changes over 0.1 eV. Lone atoms' binding, nearly all on metals, had a median error of 26% (0.53 eV; always guessing the measured median gives 15%), too strong in 21 of 26, with the right sign in 48 of 62 changes over 0.1 eV. Whether the flat cluster of six is the lower gave the observed wetting in 50 of 59 pairs, and wrongly said 'wets' in 9 and 'does not wet' in 0, while guessing that metals alone are wetted gets 50. No nitride, silica or passivated face was among these. A search of twice the effort from another seed, on 25 random pairs of this sort, ended over 0.1 eV lower for 8 of 129 structures and as much higher for 1 (by at most 1.2 eV, or 11% of that one's binding against free atoms). It found 6 forms that the first hadn't, and missed 3. With a denser mesh (and a metal one layer thicker) or a wider sheet, the binding per atom of 12 clusters of four against free atoms moved by at most 0.09 eV (2%). Heaped less flat moved by at most 0.11 eV (10% of its mean size), but for one case whose new search missed the lowest heap, by 2.0 eV.", "doubts": ["Some of these results are doubtful; see the notes after them."], "energies_eV": {"binding per atom, against lone adatoms": {"r²SCAN+rVV10": 1.39, "PBEsol": 1.48, "rev-vdW-DF2": 1.45, "HSE06+D3(BJ)": 1.35}, "binding of the last atom, against a lone adatom": {"r²SCAN+rVV10": 2.79, "PBEsol": 2.97, "rev-vdW-DF2": 2.9, "HSE06+D3(BJ)": 2.71}, "binding per atom, against free atoms": {"r²SCAN+rVV10": 1.81, "PBEsol": 2.04, "rev-vdW-DF2": 2.02, "HSE06+D3(BJ)": 1.95}}, "agreement_on_the_sign": {"binding per atom, against lone adatoms": "all 4 methods agree"}, "forms_not_found": {"heaped": "Of the heaped structures that r²SCAN+rVV10 followed, 7 became flat."}, "structures_in_r²SCAN+rVV10": {"surface_cell_ang": [[11.56, 0.0], [-1.57, 11.45]], "flat": {"shape": "a line", "raised_atoms": 0, "distances_between_neighbours_ang": [2.54], "each_atom's_nearest_in_the_slab_ang": ["N 2.44", "H 2.88, H 2.89"], "heights_over_the_clean_slab's_highest_atom_but_H_ang": [1.07, 1.37], "largest_move_of_a_slab_atom_but_H_ang": 0.33, "bader_charge_e": -0.07, "atoms'_Hirshfeld_moments_muB": [0.0, 0.0], "moment_of_the_cell_muB": 0.0, "highest_filled_and_lowest_empty_level_on_the_mesh_from_the_vacuum_eV": [-4.71, -3.31], "binding_within_the_cluster_lifted_off_and_frozen_eV": 2.79, "binding_of_that_frozen_cluster_to_the_slab_eV": 0.82, "distance_to_its_periodic_image_ang": 9.2, "atoms_from_its_middle_ang": ["Sb 0.51 -1.15 -0.15", "Sb -0.51 1.15 0.15"], "nearest_slab_atoms_ang": ["N -1.12 -2.65 -1.18", "H -0.81 -3.56 -0.82", "H 0.31 0.67 -2.57", "H -2.79 -0.42 -0.70", "H -2.05 -2.37 -0.84", "H 1.34 -3.98 -0.70", "H 2.56 -1.28 -2.58", "H -1.82 2.52 -2.57", "H 1.21 3.83 -0.89"]}}, "states_in_HSE06+D3(BJ)": {"flat": {"moment_of_the_cell_muB": 0.0, "highest_filled_and_lowest_empty_level_on_the_mesh_from_the_vacuum_eV": [-4.96, -3.04]}, "clean slab": {"band_edges_from_the_vacuum_on_a_2x2_mesh_through_Gamma_eV": [-5.44, -0.76]}}, "lone_adatom": {"binding_against_the_free_atom_eV": {"r²SCAN+rVV10": 0.41, "PBEsol": 0.56, "rev-vdW-DF2": 0.57, "HSE06+D3(BJ)": 0.59}, "in_r²SCAN+rVV10": {"each_atom's_nearest_in_the_slab_ang": ["N 2.25"], "heights_over_the_clean_slab's_highest_atom_but_H_ang": [0.83], "largest_move_of_a_slab_atom_but_H_ang": 0.19, "bader_charge_e": -0.09, "atoms'_Hirshfeld_moments_muB": [0.8], "moment_of_the_cell_muB": 1.0, "highest_filled_and_lowest_empty_level_on_the_mesh_from_the_vacuum_eV": [-3.55, -2.62]}}, "free_atom's_unpaired_electrons": {"r²SCAN+rVV10": 3.0, "PBEsol": 3.0, "rev-vdW-DF2": 3.0, "HSE06+D3(BJ)": 3.0}, "clean_slab_in_r²SCAN+rVV10": {"band_edges_from_the_vacuum_on_a_2x2_mesh_through_Gamma_eV": [-4.8, -0.71]}, "notes_on_the_results": {"doubts": ["Under the flat cluster, a slab atom over 4.5 Å away moved by 1.4 Å, so its energy may include a change of the surface itself."]}, "run_times": ["relaxations with a learned potential, and not DFT, 5 runs (121 to 122 atoms): 1 to 27 s each on one shared H100.", "search for a cluster's structures on the learned potential PET-MAD-S v1.6.0, 2 runs (121 to 122 atoms): 302 to 886 s each on 8 vCPUs (AMD EPYC, Intel Xeon).", "search for a cluster's structures on the learned potential PET-OMat-S v1.0.0, 2 runs (121 to 122 atoms): 490 to 1,065 s each on 8 vCPUs (AMD EPYC, Intel Xeon).", "r²SCAN+rVV10 points of a first look at a cluster, in the DFT code, 8 runs (121 to 122 atoms): 11 to 19 s each on one H100.", "r²SCAN+rVV10 points of a first look at a cluster (first steps chosen on PET-MAD-S v1.6.0, corrected to them), in the DFT code, 4 runs (121 to 122 atoms): 20 to 24 s each on one H100.", "r²SCAN+rVV10 points of a first look at a cluster (first steps chosen on PET-OMat-S v1.0.0, corrected to them), in the DFT code, 11 runs (121 to 122 atoms): 17 to 25 s each on one H100.", "r²SCAN+rVV10 points that relax a cluster (first steps chosen on PET-OMat-S v1.0.0, corrected to them), in the DFT code, 5 runs (121 to 122 atoms): 16 to 30 s each on one H100.", "r²SCAN+rVV10 points that relax a cluster (first steps chosen on PET-MAD-S v1.6.0, corrected to them), in the DFT code, 2 runs (122 atoms): 18 to 51 s each on one H100.", "r²SCAN+rVV10 points that relax a cluster, with the search for lower states (first steps chosen on PET-MAD-S v1.6.0, corrected to them), in the DFT code, 3 runs (122 atoms): 30 to 60 s each on one H100.", "PBEsol points that relax a cluster, with the search for lower states (first steps chosen on PET-MAD-S v1.6.0, corrected to them), in the DFT code (122 atoms): 26 s on one H100.", "rev-vdW-DF2 points that relax a cluster, with the search for lower states (first steps chosen on PET-MAD-S v1.6.0, corrected to them), in the DFT code (122 atoms): 27 s on one H100.", "HSE06+D3(BJ) single point of a cluster on its slab, with the search for lower states, in the DFT code, 2 runs (121 to 122 atoms): 36 to 39 s each on one H100.", "r²SCAN+rVV10 single points of a cluster lifted off its slab, with the search for lower states, in the DFT code (2 atoms): 12 s on one H100.", "r²SCAN+rVV10 relaxation of a clean slab (120 atoms): 208 s on 16 vCPUs (Intel Xeon).", "test of whether clusters break a slab's bonds, on the learned potential PET-MAD-S v1.6.0 (124 atoms): 258 s on 4 vCPUs (AMD EPYC).", "test of whether clusters break a slab's bonds, on the learned potential PET-OMat-S v1.0.0 (124 atoms): 292 s on 4 vCPUs (AMD EPYC).", "drawing of a cluster's random starts, 14 runs (121 to 126 atoms): 3 to 4 s each on 4 vCPUs (AMD EPYC, Intel Xeon).", "r²SCAN+rVV10 points that relax a cluster, in the DFT code, 2 runs (121 atoms): 16 to 17 s each on one H100.", "r²SCAN+rVV10 points that relax a cluster, with the search for lower states, in the DFT code (121 atoms): 26 s on one H100.", "r²SCAN+rVV10 points that relax a cluster, with the search for lower states (first steps chosen on PET-OMat-S v1.0.0, corrected to them), in the DFT code (121 atoms): 31 s on one H100.", "PBEsol relaxation of a clean slab, 2 runs (120 atoms): 81 to 234 s each on 16 vCPUs (Intel Xeon).", "PBEsol points that relax a cluster, with the search for lower states, in the DFT code (121 atoms): 23 s on one H100.", "rev-vdW-DF2 relaxation of a clean slab, 2 runs (120 atoms): 147 to 148 s each on 16 vCPUs (AMD EPYC, Intel Xeon).", "rev-vdW-DF2 points that relax a cluster, with the search for lower states, in the DFT code (121 atoms): 19 s on one H100.", "r²SCAN+rVV10 single point of a clean slab, with the search for lower states, in the DFT code (120 atoms): 169 s on 16 vCPUs (Intel Xeon).", "r²SCAN+rVV10 states of a free atom in the DFT code (1 atoms): 122 s on 8 vCPUs (AMD EPYC).", "r²SCAN+rVV10 single point of a clean slab, for its band edges, in the DFT code (120 atoms): 8 s on one H200.", "PBEsol single point of a clean slab, with the search for lower states, in the DFT code (120 atoms): 57 s on 16 vCPUs (AMD EPYC).", "PBEsol states of a free atom in the DFT code (1 atoms): 46 s on 8 vCPUs (Intel Xeon).", "rev-vdW-DF2 single point of a clean slab, with the search for lower states, in the DFT code (120 atoms): 72 s on 16 vCPUs (AMD EPYC).", "rev-vdW-DF2 states of a free atom in the DFT code (1 atoms): 109 s on 8 vCPUs (Intel Xeon).", "HSE06+D3(BJ) single point of a clean slab, with the search for lower states, in the DFT code (120 atoms): 41 s on one H200.", "HSE06+D3(BJ) states of a free atom in the DFT code (1 atoms): 38 s on 8 vCPUs (Intel Xeon).", "HSE06+D3(BJ) single point of a clean slab, for its band edges, in the DFT code (120 atoms): 10 s on one H200."]}